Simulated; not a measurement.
{"formula": "Ca3(SeO3)2Cl2", "space_group": "C2", "property": "effective masses", "method": {"name": "r²SCAN without spin–orbit coupling or phonons, as the bare bands' conductivity masses, averaged over each edge's carriers at 300 K", "program": "The DFT code and BoltzTraP2 26.3.1", "known_error": "We have no test on bands as narrow as its holes', whose masses depend strongly on the functional, and whose real carriers often hop as small polarons, while in our tests the electrons' masses of 12 semiconductors were 8% off HSE06's."}, "notes": ["A carrier's mass is the harmonic mean over directions.", "The distance to the next band is the least at one k-point, among the states within 0.1 eV of the edge.", "Values are capped at 50 mₑ. A heavier mass is only rough, and the interpolation's noise can make it far too light.", "Coordinates of k are in the reciprocal axes of the conventional cell.", "The remaining notes are on the crystal's structure and ground state.", "The gap in r²SCAN is typically 20 to 30% too narrow, by our tests."], "structure": {"cell": {"a": 12.502, "b": 5.4, "c": 6.512, "beta": 97.77}, "sites": [["Ca", "2a", 0, 0, 0], ["Ca", "4c", 0.2179, 0.5534, 0.2053], ["Se", "4c", 0.0892, 0.5556, 0.7354], ["Cl", "4c", 0.1631, 0.085, 0.3816], ["O", "4c", 0.0371, 0.623, 0.2237], ["O", "4c", 0.1254, 0.3029, 0.8886], ["O", "4c", 0.154, 0.7818, 0.8942]], "relaxed_in": "r²SCAN", "starting_structure": "a guess, made by putting other elements into another crystal's structure, and relaxing or resizing it with learned potentials"}, "values": {"electron_mass_mₑ": 2.5, "electron_masses_by_direction_mₑ": {"along [10−1]": 1.7, "at 26° from the normal to the ab plane": 3.2, "along b": 3.4}, "electron_density_of_states_mass_mₑ": 3.4, "effective_density_of_conduction_states_at_300_K_per_cm3": 1.6e+20, "conduction_bottom_at": "near k = (0.99, 0.31, −0.5)", "distance_to_the_next_conduction_band_eV": 0.72, "hole_mass_mₑ": 4.2, "hole_masses_by_direction_mₑ": {"along c": 1.6, "along b": 16, "normal to the bc plane": "over 50"}, "hole_density_of_states_mass_mₑ": 8.8, "effective_density_of_valence_states_at_300_K_per_cm3": 6.6e+20, "valence_top_at": "zone-boundary point k = (0.5, 0.5, −0.5)", "distance_to_the_next_valence_band_eV": 0.66}, "ground_state": {"method": "r²SCAN", "program": "dft", "energy_above_hull_meV_per_atom": 0, "magnetic_order": "none"}, "notes_on_the_results": {"notes": ["Holes, whose edge lies at the zone-boundary point k = (0.5, 0.5, −0.5): 1.55 mₑ along c, 16.0 along b and 140 normal to the bc plane, with a harmonic mean of 4.19. Their density-of-states mass, with all bands and valleys, is 8.82 mₑ. At the edge's own wavevector, the next band lies 0.87 eV lower. Among the states within 0.1 eV of the edge, that vertical distance falls to about 0.66 eV."]}, "run_times": {"this_property": ["r²SCAN single point with band energies, 5 runs (13 atoms, 50 k-points): from 11 s (bands at 96 k-points) to 41 s (bands at 320 k-points) on 16 vCPUs, summing to 2.3 min.", "r²SCAN single point with band energies (13 atoms, 50 k-points, bands at 1 k-point): 14 s on 4 vCPUs (Intel Xeon).", "BoltzTraP2, band interpolation and Boltzmann transport (13 atoms, 2 bands, 428 irreducible k-points): 6 s on 4 vCPUs (AMD EPYC).", "Together these used 38 vCPU-minutes."]}}